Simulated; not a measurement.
{"formula": "Ra3SrCa2W2O12", "space_group": "R3", "property": "orbital make-up of the electronic states", "method": {"name": "r²SCAN, with Löwdin's projections of the states", "program": "our DFT code", "known_error": "In our tests on 61 crystals, our DFT code and VASP agreed within 0.05 eV on a centre and 1 point on a share nine times in ten, but another choice of orbitals often changes a share by 10 to 60% of itself, and typically moves a centre by 0.1 eV, or by 0.3 for an early metal's d and 0.7 for a metal's p."}, "notes": ["Our DFT code projects the states on free atoms' orbitals, made orthogonal by Löwdin's method, and our own script averages over energy, so counts and shares are approximate.", "A shell's centre is the mean energy of the middle 80% of its filled states, over all its element's atoms, and its marks are the means around their 10% and 90% points. Its count includes its share of the bonds, so a formally empty shell has one too.", "What a shell has below the lowest energy that is counted, as in the 2s bands of N, O and F, is left out, so its count can be short.", "Energies are from the valence-band top, and states are counted down to −12 eV. A shell may have gaps between its marks, so its centre is a mean and needn't be a level. Weight in a distant band can pull a mark far out, and the centre too.", "The shares of the highest filled and the lowest empty state are means over any states that are degenerate with them. Those within 0.3 eV can differ, since a flatter band nearby can outweigh that state.", "The rest of the states lies in shells that aren't named, such as most elements' outer s, or in no orbital, as between the atoms. Most metals' empty p shells aren't projected on, so their neighbours' counts and shares take in part of that weight.", "The empty d shells of Ra, Sr and Ca are projected on for the shares, and not for the counts.", "The d shells of Ra, Sr and Ca are wide enough to take in part of the neighbours' states, so their weight in the filled states can be too high.", "These states are calculated without spin–orbit coupling, which would split W 5d.", "The remaining notes are on the crystal's structure and ground state.", "Nearly all the compounds of Ra from which the hull is built are copies of like elements' compounds, so a missing competing phase is likelier than usual.", "In a wide-gap oxide of Ti, V, Nb, Ta, Mo or W, the gap in r²SCAN is typically 0 to 15% below the measured edge of absorption, by our tests."], "values": {"filled_shells": {"W 5d": {"electrons_per_atom": 3.1, "centre_eV": -3.75, "lower_mark_eV": -4.4, "upper_mark_eV": -3.2}, "O 2p": {"electrons_per_atom": 5.1, "centre_eV": -1.73, "lower_mark_eV": -4.0, "upper_mark_eV": -0.3}}, "shares_within_0.3_eV_of_the_valence_band_top_percent": {"O 2p": 95, "Ra 6d": 1, "the rest": 2}, "shares_within_0.3_eV_of_the_conduction_band_bottom_percent": {"W 5d": 61, "O 2p": 15, "Ca 3d": 10, "Ra 6d": 7, "Sr 4d": 2, "the rest": 4}, "shares_of_the_highest_filled_state_percent": {"O 2p": 97, "Ra 6d": 2, "Sr 4d": 1, "the rest": 1}, "shares_of_the_lowest_empty_state_percent": {"W 5d": 64, "Ca 3d": 12, "O 2p": 10, "Ra 6d": 8, "Sr 4d": 3, "the rest": 3}}, "structure": {"cell": {"a": 5.977, "c": 29.149}, "sites": [["Ra", "3a", 0, 0, 0], ["Ra", "3a", 0, 0, 0.2495], ["Ra", "3a", 0, 0, 0.4995], ["Sr", "3a", 0, 0, 0.752], ["Ca", "3a", 0, 0, 0.1236], ["Ca", "3a", 0, 0, 0.6256], ["W", "3a", 0, 0, 0.3758], ["W", "3a", 0, 0, 0.8736], ["O", "9b", 0.0301, 0.4862, 0.0044], ["O", "9b", 0.0321, 0.4991, 0.5017], ["O", "9b", 0.1257, 0.7581, 0.0803], ["O", "9b", 0.1679, 0.8049, 0.5787]], "relaxed_in": "r²SCAN", "starting_structure": "a guess, made by putting other elements into another crystal's structure, with its cell estimated from like compounds, by learned potentials and a fit to DFT's volumes"}, "ground_state": {"method": "r²SCAN", "program": "our DFT code", "energy_above_hull_meV_per_atom": 18, "magnetic_order": "none"}, "notes_on_the_results": {"notes": ["The remaining notes are on the crystal's structure and ground state.", "The crystal's relaxation began in space group P1 with 20 atoms in the primitive cell, and ended within 0.03 Å of the higher symmetry of space group R3."]}, "run_times": {"this_property": ["Our DFT code, r²SCAN single point with density of states, 2 runs (20 atoms, 75 k-points, 792-point k-mesh for the density of states): 4.0 to 8.3 min each on 16 vCPUs (Intel Xeon).", "Of these, the runs added for the analysis of the shells (methods run: r²SCAN) used 64 vCPU-minutes.", "Of these, the runs added for the analysis of the band edges (methods run: r²SCAN) used 2.2 vCPU-hours.", "A calculation may also rest on runs that weren't added for it."]}}